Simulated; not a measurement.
{"formula": "Ra3CaPb2O6", "space_group": "P-3m1", "property": "band gap", "method": {"name": "HSE06, without phonons or spin–orbit coupling, but for the values that name the coupling", "program": "dft", "known_error": "In our tests on 150 semiconductors to which it gave 1 to 4 eV, HSE06 missed the measured gap by 0.3 eV on average, and was up to about 1 eV too narrow in ionic ones."}, "notes": ["HSE06's band edges were sought on its k-mesh, at points where the ground state's bands lie at or near their edges, and where its own levels pointed to a narrower gap. So a place that symmetry doesn't fix is usually taken from those bands, and is only rough.", "The change that spin–orbit coupling makes to the gap is from HSE06 made self-consistent with it.", "Coordinates of k are in the reciprocal axes of the conventional cell.", "The remaining notes are on the crystal's structure and ground state.", "Nearly all the compounds of Ra from which the hull is built are copies of like elements' compounds, so a missing competing phase is likelier than usual."], "structure": {"cell": {"a": 6.288, "c": 7.229}, "sites": [["Ra", "1a", 0, 0, 0], ["Ra", "2d", "1/3", "2/3", 0.3831], ["Ca", "1b", 0, 0, 0.5], ["Pb", "2d", "1/3", "2/3", 0.8614], ["O", "6i", 0.1707, 0.8293, 0.6938]], "relaxed_in": "r²SCAN", "starting_structure": "a guess, made by putting other elements into another crystal's structure, with its cell estimated from like compounds, by learned potentials and a fit to DFT's volumes"}, "values": {"band_gap_eV": 3.09, "gap_type": "indirect", "valence_top_at": "Γ", "conduction_bottom_at": "K", "least_direct_gap_eV": 3.47, "least_direct_gap_at": "near k = (0, 0, 0.35)", "band_gap_with_spin_orbit_eV": 3.09, "least_direct_gap_with_spin_orbit_eV": 3.34}, "ground_state": {"method": "r²SCAN", "program": "dft", "energy_above_hull_meV_per_atom": 0, "band_gap_eV": 2.6, "band_gap_with_spin_orbit_eV": 2.59, "magnetic_order": "none"}, "run_times": {"this_property": ["HSE06 single point with band energies (12 atoms, 4×4×4 k-mesh, bands at 3 k-points): 42 s on 32 vCPUs (Intel Xeon).", "HSE06 single point with band energies (12 atoms, 18 k-points, bands at 2 k-points): 11 s on 16 vCPUs (AMD EPYC).", "HSE06+SOC single point with band energies (12 atoms, 18 k-points, bands at 2 k-points): 11 min on 32 vCPUs (Intel Xeon).", "Together these used 6.0 vCPU-hours."]}}